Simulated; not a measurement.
{"reaction": "Al(CH3CH(CH3)O)(CH3)2 + Cl → Al(CH3CH(CH3)O)(CH2)(CH3) + HCl", "what": "Abstraction in the gas: Cl takes H from C.", "abbreviations": {"CH3CH(CH3)O": "isopropoxide"}, "about": "One reaction of two uncharged molecules in the gas. The first is a precursor for atomic layer or chemical vapour deposition, a fragment of one or the product of its earlier exchanges, and the other a co-reactant, etchant, by-product or radical that it may meet. Such reactions run where doses overlap, and are only analogues of those on a surface. The reaction was listed by rule, so the same pair may react faster in another way, and its molecules may never have been made. Each is taken as a monomer, though some, such as BH3 and many of Al's, dimerise. Formulas show which atoms are joined, and no multiple bonds.", "method": {"program": "PySCF 2.15.1, in Gaussian basis sets with density fitting. Elements beyond Kr have scalar-relativistic core potentials, and lighter ones no relativity.", "search": "The learned potential OrbMol-v2 searched each molecule's shapes, conformers and spins. It sought the path from random guesses with the bonds half made, and by drawing the free molecules together, and followed each saddle down on both sides. Isomers of one complex are taken to interconvert freely.", "structures": "The lowest few forms of each molecule and the lowest path's saddles were relaxed in ωB97X-D3(BJ), in def2-TZVP with def2-SVP on C and H. So were that path's intermediates, and the reactants' complex and the deepest one where the potential binds them by over 34 kJ/mol, in one whole spin. That functional also gave the harmonic vibrations (by finite differences), the dipoles, the Mayer bond orders and the Hirshfeld charges, whose free atoms are spherical, spin-restricted Hartree–Fock ones.", "energies": "Single points on those structures in def2-TZVPD, with no counterpoise correction. ωB97M-V is the main method, and each molecule has the spin that is lowest in it. Open shells are unrestricted, and so is a singlet saddle, pair's complex or molecule with a partly filled d shell, where ωB97X-D3(BJ) finds that lower. Those states were tested for stability only in that functional, from which the others start. The d⁰ molecules of Cr, Ru and Os were tested too, unless a doubt says otherwise, but are taken as open shells only where all four functionals prefer that by 8 kJ/mol or more, since exact exchange favours it. Other singlet molecules are restricted and untested. r²SCAN has no exact exchange, and usually puts barriers too low. Spin–orbit coupling is left out, but for the levels of free O, OH and halogen atoms, which are from separate first-order PBE0 runs in our DFT code.", "CCSD(T)": "On restricted Hartree–Fock orbitals with a frozen core, in def2-TZVPP, plus MP2's change on going to def2-QZVPP. It isn't extrapolated to a complete basis. Transition metals' outer s and p shells, and the d shells of Ga to Br and In to I, are correlated in these valence bases with no counterpoise correction, which overbinds their saddles and complexes (by up to 26 kJ/mol, or 39%, in a few tests in MP2).", "thermal_terms": "Ideal gases at 1 bar, of rigid rotors with unscaled harmonic vibrations, each in one conformer. The entropy of modes under about 100 cm⁻¹ is damped by Grimme's formula. All the methods share these terms.", "rates": "Transition-state theory from the free reactants over each saddle, with Eckart's tunnelling. That is in series with their meeting, as hard spheres 5 Å across, and with the products' parting, by detailed balance with such a meeting (or for a single product, with its falling apart at kT/h). They're forward rates, in the limit of high pressure, with any complex in a steady state. An error of 10 kJ/mol changes one eightfold at 300 °C. The shared entropies' error can be tenfold too, and isn't in the spread."}, "known_errors": ["Against measurements on small molecules, ωB97M-V missed three of our five marks. Its reaction enthalpies are off by 7 kJ/mol on average (8%) in 27 cases with no transition metal, which passed, and by 20 (24%) in 14 with one, which missed. Its 16 rates of abstraction are off threefold on average, which passed. Its 12 other rates are off twentyfold, and their changes between like cases by 106%, which missed. The worst are its only two of transition metals: Ti(NMe2)4 with NH3 is ten million times too slow, for no known reason, and Fe(CO)4 with H2, which changes spin, 20,000 times too fast. Its 20 activation energies are off by 7 kJ/mol (42%), which missed. In that order CCSD(T), which lacks that Ti case, is off by 6%, 16%, elevenfold, eightfold and 21%. Four more cases have no calculated rate. Nearly all the rates are of silanes and germanes, and none is of Mo, W, Ru, Rh or Ir, nor of an exchange between centres, a silylation, an addition to an oxo or a transfer of O.", "In 47 random cases with a rate, most of them small, a separate search from other random starts gave one over ten times higher in 1 (2%), by 300,000 times, and over ten times lower in 2.", "DFT refines only the potential's lowest saddle for a stage, unless that fails. "], "molecules": {"Al(CH3CH(CH3)O)(CH3)2": {"spin": "singlet", "reacting_bonds": ["C–H 1.10 Å, order 0.93"], "charges_e": ["Al +0.61", "C -0.31"], "dipole_D": 0.99, "symmetry_number": 1}, "Cl": {"spin": "doublet", "dipole_D": 0.0, "symmetry_number": 1}, "Al(CH3CH(CH3)O)(CH2)(CH3)": {"spin": "doublet", "charges_e": ["Al +0.58"], "dipole_D": 1.12, "symmetry_number": 1}, "HCl": {"spin": "singlet", "reacting_bonds": ["Cl–H 1.28 Å, order 0.99"], "charges_e": ["Cl -0.13"], "dipole_D": 1.26, "symmetry_number": 1}}, "reaction_enthalpy_at_298_K_kJ_mol": {"ωB97M-V": -16.8, "PW6B95-D3(BJ)": -16.1, "PBE0-D3(BJ)": -20.2, "r²SCAN-D4": -30.7, "CCSD(T)": -15.7, "range": "15.0 kJ/mol, 75% of their mean size", "signs": "agree"}, "of_which_zero_point_kJ_mol": -15.2, "reaction_entropy_at_298_K_J_mol_K": 18.5, "ωB97M-V_reaction_free_energy_at_1_bar_kJ_mol": {"100 °C": -24.0, "200 °C": -26.4, "300 °C": -29.0, "400 °C": -31.5}, "paths": [{"whole_spin": "doublet", "tries": 212, "path": "The lowest that one search found. A lower one may exist.", "another_search": "Those tries were in two searches, and the other's path is 0.0 powers of ten slower at 300 °C in ωB97M-V.", "stages": [{"imaginary_mode_cm-1": "215i", "enthalpy_over_the_free_reactants_at_298_K_kJ_mol": {"ωB97M-V": -32.7, "PW6B95-D3(BJ)": -37.4, "PBE0-D3(BJ)": -48.0, "r²SCAN-D4": -62.3, "range": "29.6 kJ/mol, 66% of their mean size", "signs": "agree"}, "of_which_zero_point_kJ_mol": -13.6, "entropy_at_298_K_J_mol_K": -135.0, "parting": ["C–H 1.70 Å, order 0.21"], "forming": ["Cl–H 1.38 Å, order 0.73"], "other_bonds_between_the_two": ["Al–Cl 2.68 Å, order 0.32"], "charge_on_the_first_reactants_atoms_e": 0.06, "spin_on_them": 0.86, "structure_Å": "Al 0.00 0.00 0.00; C -0.38 0.88 1.73; H -1.33 0.79 2.28; H 0.49 -0.54 2.08; H 0.24 1.68 2.16; C 1.47 0.59 -1.12; H 1.83 -0.22 -1.76; H 1.16 1.42 -1.78; H 2.32 0.95 -0.51; C -3.64 -1.06 -0.48; H -3.70 0.02 -0.30; H -3.72 -1.23 -1.57; H -4.49 -1.55 0.02; C -2.31 -1.62 0.03; H -2.26 -1.42 1.12; C -2.19 -3.12 -0.19; H -1.23 -3.49 0.20; H -3.01 -3.66 0.33; H -2.24 -3.35 -1.26; O -1.24 -0.97 -0.63; Cl 1.17 -1.68 1.73"}], "lowest_complexes_found": [{"what": "the reactants' complex", "enthalpy_over_the_free_reactants_at_298_K_kJ_mol": {"ωB97M-V": -188.3, "PW6B95-D3(BJ)": -196.7, "PBE0-D3(BJ)": -198.5, "r²SCAN-D4": -217.7, "range": "29.4 kJ/mol, 15% of their mean size", "signs": "agree"}, "entropy_at_298_K_J_mol_K": -117.8, "parting": ["C–H 1.09 Å, order 0.94"], "forming": ["Cl–H 3.29 Å, order 0.00"], "other_bonds_between_the_two": ["Al–Cl 2.13 Å, order 1.10"], "charge_on_the_first_reactants_atoms_e": 0.25, "spin_on_them": 0.97}]}], "rates": {"°C": [100, 200, 300, 400], "log10_rate_constant_cm3_per_molecule_and_s": {"ωB97M-V": [-9.5, -9.8, -10.1, -10.4], "PW6B95-D3(BJ)": [-9.4, -9.5, -9.8, -10.1], "PBE0-D3(BJ)": [-9.4, -9.3, -9.4, -9.5], "r²SCAN-D4": [-9.4, -9.3, -9.3, -9.3], "range": [0.1, 0.5, 0.8, 1.1]}, "ωB97M-V_log10_chance_per_collision": [-0.1, -0.5, -0.9, -1.2], "ωB97M-V_limited_at_300_°C_by": "a saddle", "ωB97M-V_tunnelling_factor_at_the_highest_saddle": [1.0, 1.0, 1.0, 1.0]}, "doubts": ["Some of these results are doubtful; see the notes after them."], "notes_on_the_results": {"doubts": ["Its highest saddle lies below the free reactants in electronic energy, where transition-state theory overstates the rate. No barrier was sought on the way into the complex before it.", "At 100 °C and 1 bar a complex's free energy in ωB97M-V is 120 kJ/mol under both the free reactants' and the products'. So once collisions have cooled it the pair can be held there, and the products may come far more slowly than this rate, which counts only free reactants."]}, "run_times": ["search over shapes, conformers and spins, with the learned potential OrbMol-v2, 3 runs (2 to 20 atoms): 10 to 78 s each on 4 vCPUs (AMD EPYC).", "ωB97X-D3(BJ) relaxations and vibrations, and single points in four functionals, in PySCF, 2 runs (19 to 20 atoms): 726 to 1,103 s each on 8 vCPUs (AMD EPYC).", "ωB97X-D3(BJ) relaxations and vibrations, and single points in four functionals, in PySCF, 2 runs (1 to 2 atoms): 4 to 8 s each on 4 vCPUs (AMD EPYC).", "search for a reaction's path, with the learned potential OrbMol-v2, 2 runs (21 atoms): 351 to 569 s each on 16 vCPUs (AMD EPYC, Intel Xeon).", "ωB97X-D3(BJ) saddle search and vibrations, and single points in four functionals, in PySCF, 2 runs (21 atoms): 2,140 to 2,379 s each on 8 vCPUs (AMD EPYC).", "ωB97X-D3(BJ) relaxation of a complex, its vibrations, and single points in four functionals, in PySCF, 2 runs (21 atoms): 1,637 to 1,935 s each on 8 vCPUs (AMD EPYC).", "CCSD(T) in a triple-zeta basis, and MP2 in that and a quadruple-zeta one, in PySCF (20 atoms): 2,099 s on 16 vCPUs (Intel Xeon).", "CCSD(T) in a triple-zeta basis, and MP2 in that and a quadruple-zeta one, in PySCF, 2 runs (1 to 2 atoms): 4 s each on 4 vCPUs (AMD EPYC).", "CCSD(T) in a triple-zeta basis, and MP2 in that and a quadruple-zeta one, in PySCF (19 atoms): 11,854 s on 32 vCPUs (Intel Xeon)."]}